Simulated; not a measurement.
{"series": "Adsorption of SiMe4 on the Cl-ended (100) faces of Si and Ge", "what_changes": "the share of Ge", "about": "These values are gathered from the members' own records, and the series may have further members that aren't given here. A pair of members is compared in the methods that have both. The methods disagree on it if two put it in opposite orders, each by more than any stated margin, and it's otherwise too close to tell if one is within that margin. Signs are counted likewise. A percentage is null where the mean size is within the margin. Agreement between methods doesn't show that they're right.", "quantities": [{"quantity": "adsorption energy, in eV", "methods_and_checks": ["Plane-wave PAW DFT, with one adsorbate in a periodic slab's cell. A learned potential proposed the poses, r²SCAN+rVV10 relaxed the best, and the other functionals took its lowest structure, which they relaxed again on metals and left as it was elsewhere, so another form may be lower in them. Each value is for the lowest structure found in which the adsorbate stays whole, counted from the clean slab and the free adsorbate, and is negative for binding. A member that reacted in every start, or in effect in its lowest structure, is missing. Reactions weren't searched for and no barrier was calculated, so a member with no remark on a lower product may be only metastable too. Members can also differ in their cell, as each one's coverage shows, and unlike surfaces in their slab's thickness and in how fully they're ended."], "members": [{"member": "Si(100)-(2×1), with one Cl on each dimer atom", "note": "0.8 per nm²; no bond to the surface; its class is unchecked against measurements", "r²SCAN+rVV10": -0.29, "rev-vdW-DF2": -0.27, "RPBE-D3": -0.29, "HSE06-D3": -0.33, "ωB97M-V": -0.33}, {"member": "Si₀.₅Ge₀.₅(100)-(2×1), with one Cl on each dimer atom", "note": "0.8 per nm²; no bond to the surface; its class is unchecked against measurements", "r²SCAN+rVV10": -0.29, "rev-vdW-DF2": -0.26, "RPBE-D3": -0.29, "HSE06-D3": -0.33, "ωB97M-V": -0.32}, {"member": "Ge(100)-(2×1), with one Cl on each dimer atom", "note": "0.8 per nm²; no bond to the surface; its class is unchecked against measurements", "r²SCAN+rVV10": -0.28, "rev-vdW-DF2": -0.25, "RPBE-D3": -0.28, "HSE06-D3": -0.32, "ωB97M-V": -0.31}], "agreement": {"margin": 0.05, "all methods": {"on_each_member's_sign": {"agree": 3, "disagree": 0}, "on_each_pair's_order": {"agree": 0, "disagree": 0, "too_close_to_tell": 3}}, "rev-vdW-DF2 against r²SCAN+rVV10": {"on_each_member's_sign": {"agree": 3, "disagree": 0}, "on_each_pair's_order": {"agree": 0, "disagree": 0, "too_close_to_tell": 3}, "mean_difference": 0.0267, "mean_absolute_difference_as_percent_of_the_mean_size": 9.3, "mean_absolute_difference_in_changes_between_members_as_percent_of_their_mean_size": null}, "RPBE-D3 against r²SCAN+rVV10": {"on_each_member's_sign": {"agree": 3, "disagree": 0}, "on_each_pair's_order": {"agree": 0, "disagree": 0, "too_close_to_tell": 3}, "mean_difference": 0.0, "mean_absolute_difference_as_percent_of_the_mean_size": 0.0, "mean_absolute_difference_in_changes_between_members_as_percent_of_their_mean_size": null}, "HSE06-D3 against r²SCAN+rVV10": {"on_each_member's_sign": {"agree": 3, "disagree": 0}, "on_each_pair's_order": {"agree": 0, "disagree": 0, "too_close_to_tell": 3}, "mean_difference": -0.04, "mean_absolute_difference_as_percent_of_the_mean_size": 14.0, "mean_absolute_difference_in_changes_between_members_as_percent_of_their_mean_size": null}, "ωB97M-V against r²SCAN+rVV10": {"on_each_member's_sign": {"agree": 3, "disagree": 0}, "on_each_pair's_order": {"agree": 0, "disagree": 0, "too_close_to_tell": 3}, "mean_difference": -0.0333, "mean_absolute_difference_as_percent_of_the_mean_size": 11.6, "mean_absolute_difference_in_changes_between_members_as_percent_of_their_mean_size": null}}}]}